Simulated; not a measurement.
{"film": "amorphous InGaZnO₄", "defect": "one F in place of an O", "series": "F atoms in place of O in amorphous InGaZnO₄, from site to site", "method": "Plane-wave PAW DFT in our DFT code, at the one k-point (¼, ¼, ¼) and at the film's own fixed lattice. r²SCAN found the structures, with the middle of a smooth cutoff at 330 eV in the searches and then at 540 eV. HSE06, DD-PBE0 and HISS are single points at those structures, at 510 eV. DD-PBE0 has 1/ε∞ = 0.276 of exact exchange, by the film's calculated ε∞, and HISS is a double range-separated hybrid. An even number of electrons was relaxed without spin, and then tested for a lower magnetic state in r²SCAN, but not in the hybrids. \"HSE06, relaxed\" is no single point, but has each structure converged again in HSE06. At each charge DFT relaxed starting structures about the site. Where a first round of those gave a form of the wanted sort, with an even number of electrons, a learned potential proposed more. The lowest form of that sort was taken, which needn't be the lowest in the cell. Where hops were searched, it then settled, step by step, into any lower minimum that it reaches with its charge kept, either over less than 0.2 eV or, if that minimum is no hop away, by a way no higher than its lowest hop. The film wasn't annealed about it. At +1 it's the ion F⁻ at the chosen O's site, or within 2.5 Å of it. At −1, r²SCAN searched for a form that traps two further electrons on metals, of which one lies within 4.2 Å of that site or of the ion. Where there is none, or the level (+1/−1) lies over the conduction edge, it's a shallow donor as far as this search shows, and any such trap is at most metastable. Its starts had the ion at or beside its site, so that form and level are for an ion that has had no time to diffuse away. Parting into a neutral vacancy and a distant ion is often lower, and is estimated apart, where both were calculated. That adds the vacancy's formation energy to that of the added ion that is its cell's lowest in r²SCAN, with no interaction or barrier. Charge 0 wasn't searched, since all three traps of one electron that we tested gave it to the band in a larger cell. A hop moves the defect by over 1.5 Å, or changes which anions are bonded to each other. It keeps its charge all the way, and in r²SCAN has a barrier back of at least 0.15 eV. Ways on which the charge leaves for a band weren't aimed at, and don't count. A move of under 2.5 Å counts only if the ion both loses a metal and gains one. Changing places with an O was hardly searched. A hop may only cross the void that it's in, and leaving that can take several times as much, so the lowest doesn't show how mobile it is. Its hops were aimed at places between the film's atoms. Most leave its own site vacant, though an O may move in. Those by way of a second vacancy, which may be far lower, weren't searched. A hop's barrier is r²SCAN's highest saddle over the start, with no zero-point energy or correction for images. Where it has several, those within 0.1 eV of that one were tested too, and some lower ones, as where its prefactor is large. Its rate adds the waiting time over any of them that lengthens the wait by a quarter or more in some method. An untested one may still be the slowest. A rate is along that one way, and counts no time in any minimum but the start. A hop's end may fall further. A single hop may be undone, so these aren't the activation energies of diffusion. Climbing-image nudged elastic bands (NEBs) ran towards the likeliest neighbouring minima. A saddle was sought at each hump, and any that converged was relaxed down both sides, until saddles, or NEBs with no hump, joined the two ends, or a few rounds had run. The lowest hops found are given, with each sort of end in turn. Rates are from harmonic transition-state theory with quantum modes and no thermal expansion, times Skodje and Truhlar's tunnelling factor for a parabolic barrier. A prefactor is one saddle's rate divided by exp(−barrier/kT), so it includes the zero-point energy, which the barrier leaves out. Every method's rate has r²SCAN's prefactor, in which any other mode within 15 cm⁻¹ of zero counts as 15. The modes are the whole cell's, at the lower cutoff. Structures and charges are r²SCAN's. A way that was still unjoined after a few rounds of NEBs was dropped, unless those put it under every joined hop, in which case more were run. In, Ga and Zn count as bonded to O, F or N within 2.65, 2.35 and 2.5 Å, and to Cl within 0.35 more. Two anions are bonded within 2.1 Å, or 2.3 with Cl. A metal's count of O leaves out an added O₂. Its bond to O is broken or made if it passes that length by 0.15 Å on both sides.", "film's_making": "The film is modelled by 8 cubic, periodic and stoichiometric cells of 168 atoms, with no surface and no hydrogen of their own. A learned potential cooled each from a melt, at 10 K/ps from 1,900 to 700 K, at no pressure. r²SCAN relaxed the cells to zero pressure, though a cube keeps a shear stress of about 1 GPa, and aged them: it put a vacancy (neutral, and +2) or a proton at each O, or a hydride beside each metal atom, relaxed, undid that and relaxed again, and kept any form that was over 0.04 eV lower with no O–O or metal–metal bond. A wider search can still find lower ones. A sputtered or ALD film isn't made so, and its structure may differ.", "known_errors": "At 14 sites of seven such defects in two compositions, r²SCAN's search was repeated with about twice the starts and paths. Two, of F and Cl in an O's place, found lower starts and hadn't ended. Of the others' 14 lowest barriers, eight stayed within 0.05 eV, and six fell, by 3 to 23%, so a lower hop is often missed. Converged again in cells four times as large, in r²SCAN at the lower cutoff, 13 barriers moved by 0.06 eV (root mean square; 4% of their mean), and one of them by about 20%. Another, which moves 26 atoms, didn't converge there. At the same structures, 94 r²SCAN barriers, none of them O₂'s, differed in VASP by 0.05 eV (root mean square; 4% of their mean), and the oxide ion's by 9%. Against the RPA at the same structures, 131 barriers of F, Cl, N₂ and the oxide ion differed by 8% in r²SCAN, 4% in HSE06, 5% in DD-PBE0 and 14% in HISS (root mean squares, over their mean of 1.3 eV). These defects' prefactors weren't tested, and nor was the harmonic approximation.", "lab_check": "We know of no measured barrier or rate that is surely this defect's, so these values are unchecked.", "cell": {"atoms": "In24 Ga24 Zn24 O96", "side_Å": 12.92, "film's_density_g/cm³": 5.84}, "site": "cell 3, site 72 (In2GaZn), an O that was chosen at random, apart from its cell's others", "charges": [{"charge": "+1", "start": {"it_is": "a fluoride ion", "its_anions": [{"atom": "F", "its_metals_(and_how_many_O_each_has)": "Ga at 1.92 Å (3 O), In at 2.26 Å (5 O), Zn at 2.42 Å (3 O)", "Bader_charge_e": -0.8}]}, "search": "18 relaxations at neighbouring places, 21 NEBs and 14 saddles, some of which may be the same", "hops": [{"hop": "F moves to another place", "its_move_Å": 3.86, "its_metals": {"kept": "none", "lost": "InGaZn", "gained": "InGaZn"}, "from_its_site_at_the_start_and_the_end_Å": [0.2, 4.0], "an_O_ends_within_1_Å_of_where_it_was": false, "saddles_on_the_way": 2, "film's_change": {"furthest_move": "F by 3.86 Å", "move_over_0.5_Å": "1 F, 2 Zn, 1 Ga and 1 O", "bonds_broken": "1 Zn–O", "bonds_made": "1 Ga–O and 3 Zn–O"}, "saddle": {"its_unstable_mode_moves_most": "F", "its_anions": [{"atom": "F", "its_metals_(and_how_many_O_each_has)": "Zn at 2.01 Å (4 O), In at 2.29 Å (5 O)", "Bader_charge_e": -0.8}], "atoms_within_3.5_Å_of_the_moving_F_xyz": "F 0.00 0.00 0.00; Zn 1.14 -1.08 -1.25; In -0.76 -1.50 1.55; O -0.94 0.54 2.19; O 1.07 -2.26 0.47; O -0.65 1.18 -2.29; In 0.29 2.08 1.67; Zn -1.55 -0.57 -2.38; O -0.53 -2.09 -1.95; Ga -1.47 2.43 -1.31; O 2.04 2.36 0.46; O 3.02 -0.36 -0.88; O -0.74 3.21 0.19; Ga 3.16 0.90 0.41; Zn 2.12 -1.67 1.99", "imaginary_wavenumber_cm⁻¹": 91}, "end": {"it_is": "a fluoride ion", "its_anions": [{"atom": "F", "its_metals_(and_how_many_O_each_has)": "Ga at 2.06 Å (4 O), In at 2.15 Å (5 O), Zn at 2.19 Å (4 O)", "Bader_charge_e": -0.8}]}, "end_over_the_start_eV": {"r²SCAN": 1.26, "HSE06": 1.33, "DD-PBE0": 1.35, "HISS": 1.51, "HSE06, relaxed": 1.33}, "barrier_eV": {"r²SCAN": 1.7, "HSE06": 1.76, "DD-PBE0": 1.79, "HISS": 1.99, "HSE06, relaxed": 1.76}, "barrier's_range_across_methods": {"eV": 0.29, "percent_of_their_mean": 16}, "zero-point_change_eV": -0.05, "rates": {"100 °C": {"prefactor_THz": 27.0, "log10_of_the_rate_per_second": {"r²SCAN": -9.5, "HSE06": -10.4, "DD-PBE0": -10.8, "HISS": -13.4, "HSE06, relaxed": -10.3}, "range_in_decades": 3.9}, "250 °C": {"prefactor_THz": 21.0, "log10_of_the_rate_per_second": {"r²SCAN": -3.0, "HSE06": -3.7, "DD-PBE0": -4.0, "HISS": -5.8, "HSE06, relaxed": -3.6}, "range_in_decades": 2.8}, "400 °C": {"prefactor_THz": 19.0, "log10_of_the_rate_per_second": {"r²SCAN": 0.6, "HSE06": 0.1, "DD-PBE0": -0.2, "HISS": -1.6, "HSE06, relaxed": 0.1}, "range_in_decades": 2.2}}}], "barriers_of_the_other_hops_that_were_found,_in_r²SCAN_at_the_lower_cutoff_eV": [2.02, 2.13, 2.14, 2.25, 3.29]}], "note_on_the_runs": "A run of rough relaxations has up to four, with the time of all and the steps of the longest.", "run_times": ["rough r²SCAN relaxations of a search, in our DFT code, 5 runs (168 atoms): 981 to 1,373 s each on 4 vCPUs (Intel Xeon).", "rough r²SCAN bands, with their saddles and descents, in our DFT code, 21 runs (168 atoms): 149 to 4,257 s each on 4 vCPUs (AMD EPYC, Intel Xeon).", "r²SCAN saddle search and single point, in our DFT code (168 atoms): 369 s on 8 vCPUs (Intel Xeon).", "single points in HSE06, DD-PBE0, HISS, with the search for lower states, in our DFT code, 2 runs (168 atoms): 42 to 47 s each on one H100.", "HSE06 saddle search and single point, in our DFT code (168 atoms): 28 s on one H100.", "r²SCAN relaxation and single point, in our DFT code (168 atoms): 553 s on 8 vCPUs (Intel Xeon).", "HSE06 relaxation and single point, in our DFT code (168 atoms): 29 s on one H100.", "the whole cell's rough r²SCAN force constants, by finite differences, in our DFT code, 2 runs (168 atoms): 219 to 252 s each on one H100."]}